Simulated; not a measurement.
{"reaction": "SiH3I + H → SiH3 + HI", "what": "Abstraction in the gas: H takes I from Si.", "about": "One reaction of two uncharged molecules in the gas. The first is a precursor for atomic layer or chemical vapour deposition, a fragment of one or the product of its earlier exchanges, and the other a co-reactant, etchant, by-product or radical that it may meet. Such reactions run where doses overlap, and are only analogues of those on a surface. The reaction was listed by rule, so the same pair may react faster in another way, and its molecules may never have been made. Each is taken as a monomer, though some, such as BH3 and many of Al's, dimerise. Formulas show which atoms are joined, and no multiple bonds.", "method": {"program": "PySCF 2.15.1, in Gaussian basis sets with density fitting. Elements beyond Kr have scalar-relativistic core potentials, and lighter ones no relativity.", "search": "The learned potential OrbMol-v2 searched each molecule's shapes, conformers and spins. It sought the path from random guesses with the bonds half made, and by drawing the free molecules together, and followed each saddle down on both sides. Isomers of one complex are taken to interconvert freely.", "structures": "The lowest few forms of each molecule and the lowest path's saddles were relaxed in ωB97X-D3(BJ), in def2-TZVP with def2-SVP on C and H. So were that path's intermediates, and the reactants' complex and the deepest one where the potential binds them by over 34 kJ/mol, in one whole spin. That functional also gave the harmonic vibrations (by finite differences), the dipoles, the Mayer bond orders and the Hirshfeld charges, whose free atoms are spherical, spin-restricted Hartree–Fock ones.", "energies": "Single points on those structures in def2-TZVPD, with no counterpoise correction. ωB97M-V is the main method, and each molecule has the spin that is lowest in it. Open shells are unrestricted, and so is a singlet saddle, pair's complex or molecule with a partly filled d shell, where ωB97X-D3(BJ) finds that lower. Those states were tested for stability only in that functional, from which the others start. The d⁰ molecules of Cr, Ru and Os were tested too, unless a doubt says otherwise, but are taken as open shells only where all four functionals prefer that by 8 kJ/mol or more, since exact exchange favours it. Other singlet molecules are restricted and untested. r²SCAN has no exact exchange, and usually puts barriers too low. Spin–orbit coupling is left out, but for the levels of free O, OH and halogen atoms, which are from separate first-order PBE0 runs in our DFT code.", "CCSD(T)": "On restricted Hartree–Fock orbitals with a frozen core, in def2-TZVPP, plus MP2's change on going to def2-QZVPP. It isn't extrapolated to a complete basis. Transition metals' outer s and p shells, and the d shells of Ga to Br and In to I, are correlated in these valence bases with no counterpoise correction, which overbinds their saddles and complexes (by up to 26 kJ/mol, or 39%, in a few tests in MP2).", "thermal_terms": "Ideal gases at 1 bar, of rigid rotors with unscaled harmonic vibrations, each in one conformer. The entropy of modes under about 100 cm⁻¹ is damped by Grimme's formula. All the methods share these terms.", "rates": "Transition-state theory from the free reactants over each saddle, with Eckart's tunnelling. That is in series with their meeting, as hard spheres 5 Å across, and with the products' parting, by detailed balance with such a meeting (or for a single product, with its falling apart at kT/h). They're forward rates, in the limit of high pressure, with any complex in a steady state. An error of 10 kJ/mol changes one eightfold at 300 °C. The shared entropies' error can be tenfold too, and isn't in the spread."}, "known_errors": ["Against measurements on small molecules, ωB97M-V missed three of our five marks. Its reaction enthalpies are off by 7 kJ/mol on average (8%) in 27 cases with no transition metal, which passed, and by 20 (24%) in 14 with one, which missed. Its 16 rates of abstraction are off threefold on average, which passed. Its 12 other rates are off twentyfold, and their changes between like cases by 106%, which missed. The worst are its only two of transition metals: Ti(NMe2)4 with NH3 is ten million times too slow, for no known reason, and Fe(CO)4 with H2, which changes spin, 20,000 times too fast. Its 20 activation energies are off by 7 kJ/mol (42%), which missed. In that order CCSD(T), which lacks that Ti case, is off by 6%, 16%, elevenfold, eightfold and 21%. Four more cases have no calculated rate. Nearly all the rates are of silanes and germanes, and none is of Mo, W, Ru, Rh or Ir, nor of an exchange between centres, a silylation, an addition to an oxo or a transfer of O.", "In 47 random cases with a rate, most of them small, a separate search from other random starts gave one over ten times higher in 1 (2%), by 300,000 times, and over ten times lower in 2.", "DFT refines only the potential's lowest saddle for a stage, unless that fails. "], "molecules": {"SiH3I": {"spin": "singlet", "reacting_bonds": ["Si–I 2.42 Å, order 1.14"], "charges_e": ["Si +0.28"], "dipole_D": 1.18, "symmetry_number": 3}, "H": {"spin": "doublet", "dipole_D": 0.0, "symmetry_number": 1}, "SiH3": {"spin": "doublet", "dipole_D": 0.01, "symmetry_number": 3}, "HI": {"spin": "singlet", "reacting_bonds": ["H–I 1.61 Å, order 0.99"], "dipole_D": 0.51, "symmetry_number": 1}}, "reaction_enthalpy_at_298_K_kJ_mol": {"ωB97M-V": 16.8, "PW6B95-D3(BJ)": 14.6, "PBE0-D3(BJ)": 16.3, "r²SCAN-D4": 5.2, "CCSD(T)": 10.6, "range": "11.6 kJ/mol, 91% of their mean size", "signs": "agree"}, "of_which_zero_point_kJ_mol": 3.1, "reaction_entropy_at_298_K_J_mol_K": 38.4, "ωB97M-V_reaction_free_energy_at_1_bar_kJ_mol": {"100 °C": 2.5, "200 °C": -1.1, "300 °C": -4.4, "400 °C": -7.6}, "paths": [{"whole_spin": "doublet", "tries": 216, "path": "The lowest found. A lower one may exist.", "stages": [{"saddle_between": "the reactants' complex and the products' complex, by descents in DFT", "imaginary_mode_cm-1": "188i", "enthalpy_over_the_free_reactants_at_298_K_kJ_mol": {"ωB97M-V": 28.6, "PW6B95-D3(BJ)": 13.6, "PBE0-D3(BJ)": 10.6, "r²SCAN-D4": -2.7, "CCSD(T)": 21.3, "range": "31.3 kJ/mol, 204% of their mean size", "signs": "differ"}, "of_which_zero_point_kJ_mol": 2.1, "entropy_at_298_K_J_mol_K": -69.2, "parting": ["Si–I 2.66 Å, order 0.71"], "forming": ["H–I 1.80 Å, order 0.61"], "charge_on_the_first_reactants_atoms_e": -0.01, "spin_on_them": 0.63, "structure_Å": "Si 0.00 0.00 0.00; H 1.39 -0.22 -0.45; H -0.91 -1.04 -0.54; H -0.47 1.36 -0.37; I 0.01 -0.19 2.65; H 0.26 -0.45 4.41"}]}], "rates": {"°C": [100, 200, 300, 400], "log10_rate_constant_cm3_per_molecule_and_s": {"ωB97M-V": [-14.1, -13.1, -12.5, -12.0], "PW6B95-D3(BJ)": [-12.0, -11.5, -11.1, -10.9], "PBE0-D3(BJ)": [-11.6, -11.1, -10.9, -10.6], "r²SCAN-D4": [-9.8, -9.7, -9.7, -9.6], "CCSD(T)": [-13.1, -12.3, -11.8, -11.5], "range": [4.3, 3.4, 2.8, 2.4]}, "ωB97M-V_log10_chance_per_collision": [-5.4, -4.5, -3.9, -3.5], "ωB97M-V_limited_at_300_°C_by": "a saddle", "ωB97M-V_tunnelling_factor_at_the_highest_saddle": [1.0, 1.0, 1.0, 1.0]}, "run_times": ["search over shapes, conformers and spins, with the learned potential OrbMol-v2, 3 runs (2 to 5 atoms): 7 to 15 s each on 4 vCPUs (AMD EPYC, Intel Xeon).", "ωB97X-D3(BJ) relaxations and vibrations, and single points in four functionals, in PySCF, 4 runs (1 to 5 atoms): 3 to 50 s each on 4 vCPUs (AMD EPYC).", "search for a reaction's path, with the learned potential OrbMol-v2, 2 runs (6 atoms): 88 to 219 s each on 16 vCPUs (AMD EPYC).", "ωB97X-D3(BJ) saddle search and vibrations, and single points in four functionals, in PySCF (6 atoms): 596 s on 4 vCPUs (AMD EPYC).", "CCSD(T) in a triple-zeta basis, and MP2 in that and a quadruple-zeta one, in PySCF (6 atoms): 185 s on 8 vCPUs (AMD EPYC).", "CCSD(T) in a triple-zeta basis, and MP2 in that and a quadruple-zeta one, in PySCF, 4 runs (1 to 5 atoms): 2 to 39 s each on 4 vCPUs (AMD EPYC)."]}